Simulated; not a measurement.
{"series": "Thermal ALD from Ti(CH3)Cl3 and Al(CH3)3", "what_changes": "the film or its face", "about": "These values are gathered from the members' own records, and the series may have further members that aren't given here. A pair of members is compared in the methods that have both. The methods disagree on it if two put it in opposite orders, each by more than any stated margin, and it's otherwise too close to tell if one is within that margin. Signs are counted likewise. A percentage is null where the mean size is within the margin. Agreement between methods doesn't show that they're right.", "quantities": [{"quantity": "the lowest temperature at which the precursor by itself goes on depositing its metal, or a carbide, nitride, oxide or phosphide of it, in K", "methods_and_checks": ["Our own mean-field simulations of thermal ALD on one face of the film, every 25 °C from 50 to 650 °C, with rate constants from plane-wave DFT: rev-vdW-DF2's structures and vibrations, and each functional's single points. Doses are 10 Pa of the precursor for 2 s and 100 Pa of each co-reactant for 10 s. optB88-vdW is close kin to rev-vdW-DF2, and RPBE has no dispersion, which can give a molecule a false barrier to landing. The model has only the film's own surface and buries free carbon only where a quantity says so, so it can miss the decomposition that ends a real window. It assumes that by-products never return, so that an uphill cycle can run, that a dose of Si or B limits itself, and that just one layer of a compound film can react in a cycle, and mixes freely. It also assumes that H and a co-reactant's own species don't crowd the precursor's, though in DFT's layers they do. Many windows rest on that, so a note gives rev-vdW-DF2's value with shared crowding where it differs. Each cycle has its own list of steps, whose choice can change a carbon-bearing precursor's growth hundreds of times, and decide whether there is any. A full layer can jam, since a step's products need their whole size in it, which can give a false lack of growth. Growth can be very sensitive to those sizes: making one residue 7% smaller cut one cycle's a hundredfold, and giving fragments that differ only in H their own sizes, in place of one, moved some onsets by over 200 K, in several functionals alike. Growth counts as the film's where it's near its composition, the precursor doesn't go on depositing with its residues, and no one foreign solid stays favoured, with over one atom a nm² of its foreign elements on the face, through all the doses (in unlimited growth, the precursor's) of the last cycle, or of most of the last ones where they swing. One usually is after some dose, so a real film may be impure. Growth doesn't count as self-limited where a longer dose of the precursor, or of a co-reactant with Al or Zn, was found to raise the deposit steeply, to several layers. All four functionals put every checked deposition from a halide, a carbonyl or RuO4 too far uphill, by about half of its enthalpy's mean size, so a lack of growth, or etching, may be false even where they agree. This model missed our pass mark against published processes (70% of each outcome right, and temperatures within 50 K, better than guessing their median and 75% in order). So did an earlier version, whose cases guided its changes. It ran at its own doses, on flat faces, and is fitted to no case, but wasn't built blind to any. Growth counted, self-limited or not, at any temperature that the paper tried, unless one foreign solid stayed favoured. The figures are rev-vdW-DF2's. Its new cases are too few for a pass. Of 6 processes that grew the metal, it grew it in 3, but all of those are just old cases with one more dose. In 6 that grew an oxide or a nitride, it grew no metal, but nothing else either. For 7 precursors, its temperatures of decomposition were a mean 219 K from the published ones (42% of the absolute temperature; +162 K with its sign), or 120 K (23%; +40 K) if their carbon can become graphite, against 85 K for guessing their median. Many of the published ones are only upper bounds, and one is disputed. On the old cases, which are no test of the changes, it grew the metal in 19 of the 24 that did (RPBE in 4, and rev-vdW-DF2 in 2 if every adsorbate crowds every other), and wrongly in 3 of the 11 that didn't. It was off by 78 K (16%; +58 K) in 18 lowest reported temperatures of growth, against 47 K for guessing, and by 267 K (50%; +255 K) in 8 of decomposition, or 126 K (24%; +37 K) with graphite, against 86 K. Temperatures outside 50 to 650 °C count as those ends, and without graphite 9 of the 15 precursors didn't decompose below 650 °C. Most of the processes that grew the metal burn the ligands of Ru, Rh or Ir, and none confirms the model's growth from a chloride, or of a silicide or an aluminide. The model also missed our pass mark on published processes for Co, Cu, Ni, Pt, W and four nitrides, with no silicide or aluminide among them. They were listed beforehand, but the model was then changed after runs on closely related cycles, and a few weren't calculated. In rev-vdW-DF2 it grew the metal in 13 of 15 that did (7 if every adsorbate crowds every other, and 4 in RPBE), though two of those were only a Cu precursor's own decomposition. The count stayed at 13 until more of nitrogen's steps were added, which made it 14, but that came after these results had been seen, so the gain is no test. It grew the metal in just 2 of 12 more that had been set aside as poorer tests. It grew a conducting nitride in 2 of 10 that did, and only from 450 °C. Of 28 that gave an oxide, another nitride or nothing, it wrongly grew the conductor in 11 (4 with that crowding), and nothing in 14. With O₂ or O₃ as the only co-reactant, all 12 processes of Co, Cu, Ni and W really gave oxides, but it gave the metal in 7. It was off by a mean 122 K (23% of the absolute temperature; +89 K with its sign) in 11 lowest reported temperatures of growth, most of all on the nitrides, against 79 K for guessing their median. In 11 temperatures of decomposition, many only bounds and none on Cu or Ni, it was off by 264 K (51%; +264 K), or 135 K (26%; +84 K) with graphite, against 66 K. Those figures count as 650 °C the 2 that didn't grow below that, and the 7 that didn't decompose (1 with graphite)."], "members": [{"member": "Al₃Ti(110)", "note": "With shared crowding, 448 K. Any metal from the precursor by itself grows at this compound face's rates, though it would soon cover the face, so such growth may be false. The precursor's carbon has no sink in the model's main runs, so any that stays shuts the face, and limits the growth by assumption. A lack of deposition by the precursor alone, or a window's upper end, is therefore no sign that it's stable. In the other limit, if its carbon can also become graphite with no barrier, which may be too easy, the precursor alone first goes on depositing at 125 °C in rev-vdW-DF2. Only bare C atoms and chains become graphite, so any other fragments can jam the face, and delay that by over 100 K. TiCl3 leaves as fast as its vapour pressure in the model allows at 200 to 225 °C in r²SCAN+rVV10; 225 °C in optB88-vdW. That rate is an upper bound, and the pressure can be several powers of ten off, so any etching, onset or end of growth there is unsure. Near or below the simulated amounts of C*, DFT's layers rebuild the face or react, so their saturation is unsure, and a real face may go on reacting.", "r²SCAN+rVV10": 498.0, "optB88-vdW": 548.0}, {"member": "γ-TiAl(110)", "note": "No temperature can be given in rev-vdW-DF2 and optB88-vdW. With shared crowding, 523 K. Any metal from the precursor by itself grows at this compound face's rates, though it would soon cover the face, so such growth may be false. The precursor's carbon has no sink in the model's main runs, so any that stays shuts the face, and limits the growth by assumption. A lack of deposition by the precursor alone, or a window's upper end, is therefore no sign that it's stable. In the other limit, if its carbon can also become graphite with no barrier, which may be too easy, the precursor alone first goes on depositing at 175 °C in rev-vdW-DF2. Only bare C atoms and chains become graphite, so any other fragments can jam the face, and delay that by over 100 K. TiCl3 leaves as fast as its vapour pressure in the model allows at 200 °C in r²SCAN+rVV10. That rate is an upper bound, and the pressure can be several powers of ten off, so any etching, onset or end of growth there is unsure. Near or below the simulated amounts of C*, DFT's layers rebuild the face or react, so their saturation is unsure, and a real face may go on reacting."}]}, {"quantity": "the lowest temperature at which one dose of the precursor by itself leaves a C atom a nm² in broken ligands, in K", "methods_and_checks": ["Our own mean-field simulations of thermal ALD on one face of the film, every 25 °C from 50 to 650 °C, with rate constants from plane-wave DFT: rev-vdW-DF2's structures and vibrations, and each functional's single points. Doses are 10 Pa of the precursor for 2 s and 100 Pa of each co-reactant for 10 s. optB88-vdW is close kin to rev-vdW-DF2, and RPBE has no dispersion, which can give a molecule a false barrier to landing. The model has only the film's own surface and buries free carbon only where a quantity says so, so it can miss the decomposition that ends a real window. It assumes that by-products never return, so that an uphill cycle can run, that a dose of Si or B limits itself, and that just one layer of a compound film can react in a cycle, and mixes freely. It also assumes that H and a co-reactant's own species don't crowd the precursor's, though in DFT's layers they do. Many windows rest on that, so a note gives rev-vdW-DF2's value with shared crowding where it differs. Each cycle has its own list of steps, whose choice can change a carbon-bearing precursor's growth hundreds of times, and decide whether there is any. A full layer can jam, since a step's products need their whole size in it, which can give a false lack of growth. Growth can be very sensitive to those sizes: making one residue 7% smaller cut one cycle's a hundredfold, and giving fragments that differ only in H their own sizes, in place of one, moved some onsets by over 200 K, in several functionals alike. Growth counts as the film's where it's near its composition, the precursor doesn't go on depositing with its residues, and no one foreign solid stays favoured, with over one atom a nm² of its foreign elements on the face, through all the doses (in unlimited growth, the precursor's) of the last cycle, or of most of the last ones where they swing. One usually is after some dose, so a real film may be impure. Growth doesn't count as self-limited where a longer dose of the precursor, or of a co-reactant with Al or Zn, was found to raise the deposit steeply, to several layers. All four functionals put every checked deposition from a halide, a carbonyl or RuO4 too far uphill, by about half of its enthalpy's mean size, so a lack of growth, or etching, may be false even where they agree. This model missed our pass mark against published processes (70% of each outcome right, and temperatures within 50 K, better than guessing their median and 75% in order). So did an earlier version, whose cases guided its changes. It ran at its own doses, on flat faces, and is fitted to no case, but wasn't built blind to any. Growth counted, self-limited or not, at any temperature that the paper tried, unless one foreign solid stayed favoured. The figures are rev-vdW-DF2's. Its new cases are too few for a pass. Of 6 processes that grew the metal, it grew it in 3, but all of those are just old cases with one more dose. In 6 that grew an oxide or a nitride, it grew no metal, but nothing else either. For 7 precursors, its temperatures of decomposition were a mean 219 K from the published ones (42% of the absolute temperature; +162 K with its sign), or 120 K (23%; +40 K) if their carbon can become graphite, against 85 K for guessing their median. Many of the published ones are only upper bounds, and one is disputed. On the old cases, which are no test of the changes, it grew the metal in 19 of the 24 that did (RPBE in 4, and rev-vdW-DF2 in 2 if every adsorbate crowds every other), and wrongly in 3 of the 11 that didn't. It was off by 78 K (16%; +58 K) in 18 lowest reported temperatures of growth, against 47 K for guessing, and by 267 K (50%; +255 K) in 8 of decomposition, or 126 K (24%; +37 K) with graphite, against 86 K. Temperatures outside 50 to 650 °C count as those ends, and without graphite 9 of the 15 precursors didn't decompose below 650 °C. Most of the processes that grew the metal burn the ligands of Ru, Rh or Ir, and none confirms the model's growth from a chloride, or of a silicide or an aluminide. The model also missed our pass mark on published processes for Co, Cu, Ni, Pt, W and four nitrides, with no silicide or aluminide among them. They were listed beforehand, but the model was then changed after runs on closely related cycles, and a few weren't calculated. In rev-vdW-DF2 it grew the metal in 13 of 15 that did (7 if every adsorbate crowds every other, and 4 in RPBE), though two of those were only a Cu precursor's own decomposition. The count stayed at 13 until more of nitrogen's steps were added, which made it 14, but that came after these results had been seen, so the gain is no test. It grew the metal in just 2 of 12 more that had been set aside as poorer tests. It grew a conducting nitride in 2 of 10 that did, and only from 450 °C. Of 28 that gave an oxide, another nitride or nothing, it wrongly grew the conductor in 11 (4 with that crowding), and nothing in 14. With O₂ or O₃ as the only co-reactant, all 12 processes of Co, Cu, Ni and W really gave oxides, but it gave the metal in 7. It was off by a mean 122 K (23% of the absolute temperature; +89 K with its sign) in 11 lowest reported temperatures of growth, most of all on the nitrides, against 79 K for guessing their median. In 11 temperatures of decomposition, many only bounds and none on Cu or Ni, it was off by 264 K (51%; +264 K), or 135 K (26%; +84 K) with graphite, against 66 K. Those figures count as 650 °C the 2 that didn't grow below that, and the 7 that didn't decompose (1 with graphite)."], "members": [{"member": "Al₃Ti(110)", "note": "None up to 923 K in RPBE. Any metal from the precursor by itself grows at this compound face's rates, though it would soon cover the face, so such growth may be false. The precursor's carbon has no sink in the model's main runs, so any that stays shuts the face, and limits the growth by assumption. A lack of deposition by the precursor alone, or a window's upper end, is therefore no sign that it's stable. In the other limit, if its carbon can also become graphite with no barrier, which may be too easy, the precursor alone first goes on depositing at 125 °C in rev-vdW-DF2. Only bare C atoms and chains become graphite, so any other fragments can jam the face, and delay that by over 100 K. TiCl3 leaves as fast as its vapour pressure in the model allows at 200 to 225 °C in r²SCAN+rVV10; 225 °C in optB88-vdW. That rate is an upper bound, and the pressure can be several powers of ten off, so any etching, onset or end of growth there is unsure. Near or below the simulated amounts of C*, DFT's layers rebuild the face or react, so their saturation is unsure, and a real face may go on reacting."}, {"member": "γ-TiAl(110)", "note": "Any metal from the precursor by itself grows at this compound face's rates, though it would soon cover the face, so such growth may be false. The precursor's carbon has no sink in the model's main runs, so any that stays shuts the face, and limits the growth by assumption. A lack of deposition by the precursor alone, or a window's upper end, is therefore no sign that it's stable. In the other limit, if its carbon can also become graphite with no barrier, which may be too easy, the precursor alone first goes on depositing at 175 °C in rev-vdW-DF2. Only bare C atoms and chains become graphite, so any other fragments can jam the face, and delay that by over 100 K. TiCl3 leaves as fast as its vapour pressure in the model allows at 200 °C in r²SCAN+rVV10. That rate is an upper bound, and the pressure can be several powers of ten off, so any etching, onset or end of growth there is unsure. Near or below the simulated amounts of C*, DFT's layers rebuild the face or react, so their saturation is unsure, and a real face may go on reacting."}]}, {"quantity": "the lowest temperature at which the precursor by itself goes on depositing if its carbon can also become graphite with no barrier, in K", "methods_and_checks": ["Our own mean-field simulations of thermal ALD on one face of the film, every 25 °C from 50 to 650 °C, with rate constants from plane-wave DFT: rev-vdW-DF2's structures and vibrations, and each functional's single points. Doses are 10 Pa of the precursor for 2 s and 100 Pa of each co-reactant for 10 s. optB88-vdW is close kin to rev-vdW-DF2, and RPBE has no dispersion, which can give a molecule a false barrier to landing. The model has only the film's own surface and buries free carbon only where a quantity says so, so it can miss the decomposition that ends a real window. It assumes that by-products never return, so that an uphill cycle can run, that a dose of Si or B limits itself, and that just one layer of a compound film can react in a cycle, and mixes freely. It also assumes that H and a co-reactant's own species don't crowd the precursor's, though in DFT's layers they do. Many windows rest on that, so a note gives rev-vdW-DF2's value with shared crowding where it differs. Each cycle has its own list of steps, whose choice can change a carbon-bearing precursor's growth hundreds of times, and decide whether there is any. A full layer can jam, since a step's products need their whole size in it, which can give a false lack of growth. Growth can be very sensitive to those sizes: making one residue 7% smaller cut one cycle's a hundredfold, and giving fragments that differ only in H their own sizes, in place of one, moved some onsets by over 200 K, in several functionals alike. Growth counts as the film's where it's near its composition, the precursor doesn't go on depositing with its residues, and no one foreign solid stays favoured, with over one atom a nm² of its foreign elements on the face, through all the doses (in unlimited growth, the precursor's) of the last cycle, or of most of the last ones where they swing. One usually is after some dose, so a real film may be impure. Growth doesn't count as self-limited where a longer dose of the precursor, or of a co-reactant with Al or Zn, was found to raise the deposit steeply, to several layers. All four functionals put every checked deposition from a halide, a carbonyl or RuO4 too far uphill, by about half of its enthalpy's mean size, so a lack of growth, or etching, may be false even where they agree. This model missed our pass mark against published processes (70% of each outcome right, and temperatures within 50 K, better than guessing their median and 75% in order). So did an earlier version, whose cases guided its changes. It ran at its own doses, on flat faces, and is fitted to no case, but wasn't built blind to any. Growth counted, self-limited or not, at any temperature that the paper tried, unless one foreign solid stayed favoured. The figures are rev-vdW-DF2's. Its new cases are too few for a pass. Of 6 processes that grew the metal, it grew it in 3, but all of those are just old cases with one more dose. In 6 that grew an oxide or a nitride, it grew no metal, but nothing else either. For 7 precursors, its temperatures of decomposition were a mean 219 K from the published ones (42% of the absolute temperature; +162 K with its sign), or 120 K (23%; +40 K) if their carbon can become graphite, against 85 K for guessing their median. Many of the published ones are only upper bounds, and one is disputed. On the old cases, which are no test of the changes, it grew the metal in 19 of the 24 that did (RPBE in 4, and rev-vdW-DF2 in 2 if every adsorbate crowds every other), and wrongly in 3 of the 11 that didn't. It was off by 78 K (16%; +58 K) in 18 lowest reported temperatures of growth, against 47 K for guessing, and by 267 K (50%; +255 K) in 8 of decomposition, or 126 K (24%; +37 K) with graphite, against 86 K. Temperatures outside 50 to 650 °C count as those ends, and without graphite 9 of the 15 precursors didn't decompose below 650 °C. Most of the processes that grew the metal burn the ligands of Ru, Rh or Ir, and none confirms the model's growth from a chloride, or of a silicide or an aluminide. The model also missed our pass mark on published processes for Co, Cu, Ni, Pt, W and four nitrides, with no silicide or aluminide among them. They were listed beforehand, but the model was then changed after runs on closely related cycles, and a few weren't calculated. In rev-vdW-DF2 it grew the metal in 13 of 15 that did (7 if every adsorbate crowds every other, and 4 in RPBE), though two of those were only a Cu precursor's own decomposition. The count stayed at 13 until more of nitrogen's steps were added, which made it 14, but that came after these results had been seen, so the gain is no test. It grew the metal in just 2 of 12 more that had been set aside as poorer tests. It grew a conducting nitride in 2 of 10 that did, and only from 450 °C. Of 28 that gave an oxide, another nitride or nothing, it wrongly grew the conductor in 11 (4 with that crowding), and nothing in 14. With O₂ or O₃ as the only co-reactant, all 12 processes of Co, Cu, Ni and W really gave oxides, but it gave the metal in 7. It was off by a mean 122 K (23% of the absolute temperature; +89 K with its sign) in 11 lowest reported temperatures of growth, most of all on the nitrides, against 79 K for guessing their median. In 11 temperatures of decomposition, many only bounds and none on Cu or Ni, it was off by 264 K (51%; +264 K), or 135 K (26%; +84 K) with graphite, against 66 K. Those figures count as 650 °C the 2 that didn't grow below that, and the 7 that didn't decompose (1 with graphite)."], "members": [{"member": "Al₃Ti(110)", "note": "Any metal from the precursor by itself grows at this compound face's rates, though it would soon cover the face, so such growth may be false. The precursor's carbon has no sink in the model's main runs, so any that stays shuts the face, and limits the growth by assumption. A lack of deposition by the precursor alone, or a window's upper end, is therefore no sign that it's stable. In the other limit, if its carbon can also become graphite with no barrier, which may be too easy, the precursor alone first goes on depositing at 125 °C in rev-vdW-DF2. Only bare C atoms and chains become graphite, so any other fragments can jam the face, and delay that by over 100 K. TiCl3 leaves as fast as its vapour pressure in the model allows at 200 to 225 °C in r²SCAN+rVV10; 225 °C in optB88-vdW. That rate is an upper bound, and the pressure can be several powers of ten off, so any etching, onset or end of growth there is unsure. Near or below the simulated amounts of C*, DFT's layers rebuild the face or react, so their saturation is unsure, and a real face may go on reacting."}, {"member": "γ-TiAl(110)", "note": "With shared crowding, 498 K. Any metal from the precursor by itself grows at this compound face's rates, though it would soon cover the face, so such growth may be false. The precursor's carbon has no sink in the model's main runs, so any that stays shuts the face, and limits the growth by assumption. A lack of deposition by the precursor alone, or a window's upper end, is therefore no sign that it's stable. In the other limit, if its carbon can also become graphite with no barrier, which may be too easy, the precursor alone first goes on depositing at 175 °C in rev-vdW-DF2. Only bare C atoms and chains become graphite, so any other fragments can jam the face, and delay that by over 100 K. TiCl3 leaves as fast as its vapour pressure in the model allows at 200 °C in r²SCAN+rVV10. That rate is an upper bound, and the pressure can be several powers of ten off, so any etching, onset or end of growth there is unsure. Near or below the simulated amounts of C*, DFT's layers rebuild the face or react, so their saturation is unsure, and a real face may go on reacting.", "rev-vdW-DF2": 448.0, "optB88-vdW": 448.0}]}, {"quantity": "the width of the film's window of self-limited growth up to 400 °C, in K (25 for each temperature in it)", "methods_and_checks": ["Our own mean-field simulations of thermal ALD on one face of the film, every 25 °C from 50 to 650 °C, with rate constants from plane-wave DFT: rev-vdW-DF2's structures and vibrations, and each functional's single points. Doses are 10 Pa of the precursor for 2 s and 100 Pa of each co-reactant for 10 s. optB88-vdW is close kin to rev-vdW-DF2, and RPBE has no dispersion, which can give a molecule a false barrier to landing. The model has only the film's own surface and buries free carbon only where a quantity says so, so it can miss the decomposition that ends a real window. It assumes that by-products never return, so that an uphill cycle can run, that a dose of Si or B limits itself, and that just one layer of a compound film can react in a cycle, and mixes freely. It also assumes that H and a co-reactant's own species don't crowd the precursor's, though in DFT's layers they do. Many windows rest on that, so a note gives rev-vdW-DF2's value with shared crowding where it differs. Each cycle has its own list of steps, whose choice can change a carbon-bearing precursor's growth hundreds of times, and decide whether there is any. A full layer can jam, since a step's products need their whole size in it, which can give a false lack of growth. Growth can be very sensitive to those sizes: making one residue 7% smaller cut one cycle's a hundredfold, and giving fragments that differ only in H their own sizes, in place of one, moved some onsets by over 200 K, in several functionals alike. Growth counts as the film's where it's near its composition, the precursor doesn't go on depositing with its residues, and no one foreign solid stays favoured, with over one atom a nm² of its foreign elements on the face, through all the doses (in unlimited growth, the precursor's) of the last cycle, or of most of the last ones where they swing. One usually is after some dose, so a real film may be impure. Growth doesn't count as self-limited where a longer dose of the precursor, or of a co-reactant with Al or Zn, was found to raise the deposit steeply, to several layers. All four functionals put every checked deposition from a halide, a carbonyl or RuO4 too far uphill, by about half of its enthalpy's mean size, so a lack of growth, or etching, may be false even where they agree. This model missed our pass mark against published processes (70% of each outcome right, and temperatures within 50 K, better than guessing their median and 75% in order). So did an earlier version, whose cases guided its changes. It ran at its own doses, on flat faces, and is fitted to no case, but wasn't built blind to any. Growth counted, self-limited or not, at any temperature that the paper tried, unless one foreign solid stayed favoured. The figures are rev-vdW-DF2's. Its new cases are too few for a pass. Of 6 processes that grew the metal, it grew it in 3, but all of those are just old cases with one more dose. In 6 that grew an oxide or a nitride, it grew no metal, but nothing else either. For 7 precursors, its temperatures of decomposition were a mean 219 K from the published ones (42% of the absolute temperature; +162 K with its sign), or 120 K (23%; +40 K) if their carbon can become graphite, against 85 K for guessing their median. Many of the published ones are only upper bounds, and one is disputed. On the old cases, which are no test of the changes, it grew the metal in 19 of the 24 that did (RPBE in 4, and rev-vdW-DF2 in 2 if every adsorbate crowds every other), and wrongly in 3 of the 11 that didn't. It was off by 78 K (16%; +58 K) in 18 lowest reported temperatures of growth, against 47 K for guessing, and by 267 K (50%; +255 K) in 8 of decomposition, or 126 K (24%; +37 K) with graphite, against 86 K. Temperatures outside 50 to 650 °C count as those ends, and without graphite 9 of the 15 precursors didn't decompose below 650 °C. Most of the processes that grew the metal burn the ligands of Ru, Rh or Ir, and none confirms the model's growth from a chloride, or of a silicide or an aluminide. The model also missed our pass mark on published processes for Co, Cu, Ni, Pt, W and four nitrides, with no silicide or aluminide among them. They were listed beforehand, but the model was then changed after runs on closely related cycles, and a few weren't calculated. In rev-vdW-DF2 it grew the metal in 13 of 15 that did (7 if every adsorbate crowds every other, and 4 in RPBE), though two of those were only a Cu precursor's own decomposition. The count stayed at 13 until more of nitrogen's steps were added, which made it 14, but that came after these results had been seen, so the gain is no test. It grew the metal in just 2 of 12 more that had been set aside as poorer tests. It grew a conducting nitride in 2 of 10 that did, and only from 450 °C. Of 28 that gave an oxide, another nitride or nothing, it wrongly grew the conductor in 11 (4 with that crowding), and nothing in 14. With O₂ or O₃ as the only co-reactant, all 12 processes of Co, Cu, Ni and W really gave oxides, but it gave the metal in 7. It was off by a mean 122 K (23% of the absolute temperature; +89 K with its sign) in 11 lowest reported temperatures of growth, most of all on the nitrides, against 79 K for guessing their median. In 11 temperatures of decomposition, many only bounds and none on Cu or Ni, it was off by 264 K (51%; +264 K), or 135 K (26%; +84 K) with graphite, against 66 K. Those figures count as 650 °C the 2 that didn't grow below that, and the 7 that didn't decompose (1 with graphite)."], "members": [{"member": "Al₃Ti(110)", "note": "Any metal from the precursor by itself grows at this compound face's rates, though it would soon cover the face, so such growth may be false. The precursor's carbon has no sink in the model's main runs, so any that stays shuts the face, and limits the growth by assumption. A lack of deposition by the precursor alone, or a window's upper end, is therefore no sign that it's stable. In the other limit, if its carbon can also become graphite with no barrier, which may be too easy, the precursor alone first goes on depositing at 125 °C in rev-vdW-DF2. Only bare C atoms and chains become graphite, so any other fragments can jam the face, and delay that by over 100 K. TiCl3 leaves as fast as its vapour pressure in the model allows at 200 to 250 °C in r²SCAN+rVV10; 225 to 250 °C in optB88-vdW. That rate is an upper bound, and the pressure can be several powers of ten off, so any etching, onset or end of growth there is unsure. In rev-vdW-DF2 at 225 to 300 °C a dose converts or removes nearly all of the main solid in the one layer within reach, so with a deeper reach it might go on. Near or below the simulated amounts of C*, DFT's layers rebuild the face or react, so their saturation is unsure, and a real face may go on reacting.", "rev-vdW-DF2": 0.0, "r²SCAN+rVV10": 0.0, "optB88-vdW": 0.0, "RPBE": 0.0}, {"member": "γ-TiAl(110)", "note": "Any metal from the precursor by itself grows at this compound face's rates, though it would soon cover the face, so such growth may be false. The precursor's carbon has no sink in the model's main runs, so any that stays shuts the face, and limits the growth by assumption. A lack of deposition by the precursor alone, or a window's upper end, is therefore no sign that it's stable. In the other limit, if its carbon can also become graphite with no barrier, which may be too easy, the precursor alone first goes on depositing at 175 °C in rev-vdW-DF2. Only bare C atoms and chains become graphite, so any other fragments can jam the face, and delay that by over 100 K. TiCl3 leaves as fast as its vapour pressure in the model allows at 200 °C in r²SCAN+rVV10. That rate is an upper bound, and the pressure can be several powers of ten off, so any etching, onset or end of growth there is unsure. Near or below the simulated amounts of C*, DFT's layers rebuild the face or react, so their saturation is unsure, and a real face may go on reacting.", "rev-vdW-DF2": 0.0, "r²SCAN+rVV10": 0.0, "optB88-vdW": 0.0, "RPBE": 0.0}], "agreement": {"margin": 25.0, "all methods but RPBE": {"on_each_member's_sign": {"agree": 0, "disagree": 0, "too_close_to_tell": 2}, "on_each_pair's_order": {"agree": 0, "disagree": 0, "too_close_to_tell": 1}}, "all methods": {"on_each_member's_sign": {"agree": 0, "disagree": 0, "too_close_to_tell": 2}, "on_each_pair's_order": {"agree": 0, "disagree": 0, "too_close_to_tell": 1}}, "r²SCAN+rVV10 against rev-vdW-DF2": {"on_each_member's_sign": {"agree": 0, "disagree": 0, "too_close_to_tell": 2}, "on_each_pair's_order": {"agree": 0, "disagree": 0, "too_close_to_tell": 1}, "mean_difference": 0.0, "mean_absolute_difference_as_percent_of_the_mean_size": null, "mean_absolute_difference_in_changes_between_members_as_percent_of_their_mean_size": null}, "optB88-vdW against rev-vdW-DF2": {"on_each_member's_sign": {"agree": 0, "disagree": 0, "too_close_to_tell": 2}, "on_each_pair's_order": {"agree": 0, "disagree": 0, "too_close_to_tell": 1}, "mean_difference": 0.0, "mean_absolute_difference_as_percent_of_the_mean_size": null, "mean_absolute_difference_in_changes_between_members_as_percent_of_their_mean_size": null}, "RPBE against rev-vdW-DF2": {"on_each_member's_sign": {"agree": 0, "disagree": 0, "too_close_to_tell": 2}, "on_each_pair's_order": {"agree": 0, "disagree": 0, "too_close_to_tell": 1}, "mean_difference": 0.0, "mean_absolute_difference_as_percent_of_the_mean_size": null, "mean_absolute_difference_in_changes_between_members_as_percent_of_their_mean_size": null}}}]}